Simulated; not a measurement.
{"formula": "RuPd8", "space_group": "I4/mmm", "property": "orbital make-up of the electronic states", "method": {"name": "r²SCAN, with Löwdin's projections of the states", "program": "our DFT code", "known_error": "In our tests on 61 crystals, our DFT code and VASP agreed within 0.05 eV on a centre and 1 point on a share nine times in ten, but another choice of orbitals often changes a share by 10 to 60% of itself, and typically moves a centre by 0.1 eV, or by 0.3 for an early metal's d and 0.7 for a metal's p."}, "notes": ["Our DFT code projects the states on free atoms' orbitals, made orthogonal by Löwdin's method, and our own script averages over energy, so counts and shares are approximate.", "A shell's centre is the mean energy of the middle 80% of its filled states, over all its element's atoms, and its marks are the means around their 10% and 90% points. Its count includes its share of the bonds, so a formally empty shell has one too.", "Energies are from the Fermi level, and states are counted down to −12 eV. A shell may have gaps between its marks, so its centre is a mean and needn't be a level. Weight in a distant band can pull a mark far out, and the centre too.", "Densities of states are of both spins, and are converged to about 5%, except beside narrow peaks and in dips. Those at the Fermi level are averaged over about 0.1 eV, so beside a steep edge they take in its tail.", "The rest of the states lies in shells that aren't named, such as most elements' outer s, or in no orbital, as between the atoms. Most metals' empty p shells aren't projected on, so their neighbours' counts and shares take in part of that weight.", "The remaining notes are on the crystal's structure and ground state.", "r²SCAN can give a metal moments that are too large, or that the real one lacks, and can choose the wrong order."], "caution": "The crystal's structure or ground state is in some doubt; see the notes after the results.", "structure": {"cell": {"a": 8.308, "c": 3.902}, "sites": [["Ru", "2a", 0, 0, 0], ["Pd", "8h", 0.3357, 0.3357, 0], ["Pd", "8i", 0.3314, 0, 0]], "relaxed_in": "r²SCAN", "starting_structure": "a guess, made by putting other elements into a structure that a learned potential had relaxed, and scaling its cell"}, "values": {"filled_shells": {"Ru 4d": {"electrons_per_atom": 6.9, "centre_eV": -2.93, "lower_mark_eV": -5.2, "upper_mark_eV": -0.6}, "Pd 4d": {"electrons_per_atom": 9.3, "centre_eV": -2.72, "lower_mark_eV": -4.8, "upper_mark_eV": -0.7}}, "states_at_the_fermi_level_per_eV_per_atom": 0.93, "mean_states_per_eV_per_atom_in_ranges_from_the_fermi_level": {"−1.5 to 0 eV": 1.59, "−0.3 to 0 eV": 0.97, "0 to 0.3 eV": 0.73, "0 to 1.5 eV": 0.6}, "shares_at_the_fermi_level_percent": {"Pd 4d": 83, "Ru 4d": 8, "the rest": 9}, "states_at_the_fermi_level_per_eV_per_atom_of_its_element": {"Ru 4d": 0.64, "Pd 4d": 0.87}}, "ground_state": {"method": "r²SCAN", "program": "our DFT code", "energy_above_hull_meV_per_atom": 36, "magnetic_order": "ferromagnetic"}, "notes_on_the_results": {"notes": ["Within 1.5 eV of the Fermi level the density of states, per eV and atom and averaged over about 0.1 eV, is highest (2.00) at −0.50 eV. Within 1.5 eV of the Fermi level it is lowest (0.30) at the upper end of that range.", "The remaining notes are on the crystal's structure and ground state.", "The ground state leaves out spin–orbit coupling, which is strong on Ru, and can change or remove the moments, and with them the order and any gap."]}, "run_times": {"this_property": ["Our DFT code, r²SCAN single point with density of states (9 atoms, 10×10×10 k-mesh, 19×19×19 k-mesh for the density of states, spin-polarised): 1.7 min on 16 vCPUs (AMD EPYC)."]}}